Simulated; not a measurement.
{"formula": "MnTh2N4", "space_group": "I4/mmm", "property": "orbital make-up of the electronic states", "method": {"name": "r²SCAN, with Löwdin's projections of the states", "program": "our DFT code", "known_error": "In our tests on 61 crystals, our DFT code and VASP agreed within 0.05 eV on a centre and 1 point on a share nine times in ten, but another choice of orbitals often changes a share by 10 to 60% of itself, and typically moves a centre by 0.1 eV, or by 0.3 for an early metal's d and 0.7 for a metal's p."}, "notes": ["Our DFT code projects the states on free atoms' orbitals, made orthogonal by Löwdin's method, and our own script averages over energy, so counts and shares are approximate.", "A shell's centre is the mean energy of the middle 80% of its filled states, over all its element's atoms, and its marks are the means around their 10% and 90% points. Its count includes its share of the bonds, so a formally empty shell has one too.", "What a shell has below the lowest energy that is counted, as in the 2s bands of N, O and F, is left out, so its count can be short.", "Energies are from the valence-band top, and states are counted down to −12 eV. A shell may have gaps between its marks, so its centre is a mean and needn't be a level. Weight in a distant band can pull a mark far out, and the centre too.", "The shares of the highest filled and the lowest empty state are means over any states that are degenerate with them. Those within 0.3 eV can differ, since a flatter band nearby can outweigh that state.", "In reality the 5f states of Th are much changed by spin–orbit coupling and by correlation, which are left out, so their figures are only a rough guide.", "The rest of the states lies in shells that aren't named, such as most elements' outer s, or in no orbital, as between the atoms. Most metals' empty p shells aren't projected on, so their neighbours' counts and shares take in part of that weight.", "The d shell of Th is wide enough to take in part of the neighbours' states, so its weight in the filled states can be too high.", "The f shell of Th is empty in the free atom, so its count is mixed in from other states, and its weight in the filled states depends much on the projection.", "r²SCAN puts the empty f levels of Th too low, so their share of the lowest empty states can be too high.", "These states are calculated without spin–orbit coupling, which would split Th 5f and Th 6d.", "The remaining notes are on the crystal's structure and ground state.", "r²SCAN can choose the wrong magnetic order, or give one to a crystal that really has none."], "caution": "The crystal's structure or ground state is in some doubt; see the notes after the results.", "values": {"filled_shells": {"Mn 3d": {"electrons_per_atom": 5.0, "centre_eV": -3.64, "lower_mark_eV": -5.6, "upper_mark_eV": -1.1}, "Th 6d": {"electrons_per_atom": 1.6, "centre_eV": -3.36, "lower_mark_eV": -5.2, "upper_mark_eV": -1.5}, "Th 5f": {"electrons_per_atom": 0.6, "centre_eV": -2.2, "lower_mark_eV": -4.5, "upper_mark_eV": -0.9}, "N 2p": {"electrons_per_atom": 4.0, "centre_eV": -2.95, "lower_mark_eV": -5.4, "upper_mark_eV": -1.0}}, "shares_within_0.3_eV_of_the_valence_band_top_percent": {"N 2p": 78, "Mn 3d": 7, "Th 6d": 6, "Th 5f": 4, "the rest": 6}, "shares_within_0.3_eV_of_the_conduction_band_bottom_percent": {"Th 6d": 65, "Mn 3d": 18, "Th 5f": 11, "N 2p": 5, "the rest": 1}, "shares_of_the_highest_filled_state_percent": {"N 2p": 84, "Th 6d": 5, "Mn 3d": 2, "Th 5f": 2, "the rest": 7}, "shares_of_the_lowest_empty_state_percent": {"Th 6d": 69, "Mn 3d": 24, "Th 5f": 7, "N 2p": 1}}, "structure": {"cell": {"a": 3.81, "c": 12.493}, "sites": [["Mn", "2a", 0, 0, 0], ["Th", "4e", 0, 0, 0.3607], ["N", "4c", 0, 0.5, 0], ["N", "4e", 0, 0, 0.1713]], "relaxed_in": "r²SCAN", "starting_structure": "a guess, made by putting other elements into another crystal's structure, and relaxing or resizing it with learned potentials"}, "ground_state": {"method": "r²SCAN", "program": "our DFT code", "energy_above_hull_meV_per_atom": 0, "magnetic_order": "antiferromagnetic"}, "notes_on_the_results": {"notes": ["The remaining notes are on the crystal's structure and ground state.", "Calculated moments can open a gap as narrow as this crystal's in one that is really a metal, as r²SCAN's do in TaSe₂, though a real gap may also be wider."]}, "run_times": {"this_property": ["Our DFT code, r²SCAN single point with density of states (14 atoms, 6×6×6 k-mesh, 11×11×11 k-mesh for the density of states, spin-polarised): 18 s on 16 vCPUs (AMD EPYC)."]}}